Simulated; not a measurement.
{"material": "F-43m GaP(110) on R-3m GeSb₂Te₄(0001)", "family": "junctions of semiconductors and insulators", "design": {"substrate": "GeSb2Te4", "film": "GaP", "fit": 1}, "method": "One abrupt interface between two stoichiometric slabs in vacuum, at 0 K, with the film strained to the substrate. Indices are on the axes of each space group's standard setting. Each crystal was relaxed beforehand in r²SCAN+rVV10 in VASP. The learned potential PET-MAD ranked its faces and endings, and with D3 chose the arrangement, and but for magnetic metals and some other magnets set the film's thinning and inner displacements and each slab's far face, which DFT holds as they are. r²SCAN+rVV10 in our DFT code (PAW, 480 eV, dipole correction) relaxed up to 6 Å on each side of the interface, and the same atoms of each slab alone, for up to three pairs of endings. The values are those of the pair with the highest work of separation less the cost of its two cuts, which is the potential's less what the bare slabs gain in DFT. Band edges are those of the unstrained bulk crystals in HSE06, plus any spin–orbit shift, lined up by the atoms' potentials in each slab's middle, and followed to the interface along any field there. The spin–orbit shifts of GeSb₂Te₄ are HSE06's own, on that build. They're how far the whole zone's edges move, against the mean potential, when the coupling is turned on. The spin–orbit shifts of GaP are from r²SCAN in VASP.", "check_against_measurements": {"summary": "The valence offsets were compared with published measurements on 103 pairs, whatever face was measured, and the conduction offsets on 40, many of them derived from measured gaps. They were 0.91 and 0.93 eV off (root mean square). Half of the valence offsets were within 0.38 eV, but 19 missed by over 1 eV, and the worst by 3.9 eV. Sorted afterwards, those with a face that is said to be made neutral by a partly filled plane, or with a warning of a field, did no better than predicting no change, and those with a gap of over 6 eV were about 1.2 eV off. The work and the dipole are unchecked. About a fifth of the library was added after this comparison: most of its magnets, ordered alloys and semimetals, every crystal of over 24 atoms, and those with Pr, Nd or a noble gas.", "properties": {"valence offset": {"bar": "missed, with a mean error in a change of 0.92 eV, against a bar of 0.35 and 1.76 for predicting no change", "least_change_taken_as_resolved": "0.95 eV"}, "conduction offset": {"bar": "missed, with a mean error in a change of 0.70 eV, against a bar of 0.35 and 1.42 for predicting no change", "least_change_taken_as_resolved": "0.95 eV"}}}, "known_limit": "Our DFT code often warns that a k-mesh, which is shifted off Γ, lacks the crystal's symmetry. For 107 bulk crystals with that warning, the HSE06 gaps were within 0.1 eV of VASP's. Its effect on the slabs is untested.", "warnings": ["GeSb₂Te₄ is a small ordered cell, which stands for a crystal whose mixed atoms are usually disordered. Its gap and band edges may differ from a random one's by a few tenths of an eV.", "Nothing tests how far the two crystals would react in time, or whether this interface could be grown. Other faces, endings or oxygen contents can give very different values."], "caution": "Some of these results are doubtful; see the notes after them.", "substrate": {"formula": "GeSb2Te4", "space_group": "R-3m", "lattice_lengths_A": [4.26, 4.26, 41.25], "face": "(0001)", "cells_in_the_ending": 1, "outer_planes_before_relaxing": "Te, Sb at 1.7 Å", "on_the_relaxed_bare_face": "each element's outermost atom lies at a depth of 0.0 Å for Te, 1.7 Å for Sb and 5.4 Å for Ge", "hse06_gap_eV": 0.12, "r2scan_rvv10_gap_without_spin_orbit_coupling_eV": 0.31, "spin_orbit_coupling_included": true, "bare_ionisation_energy_eV": 4.57, "bare_electron_affinity_eV": 4.44}, "film": {"formula": "GaP", "space_group": "F-43m", "lattice_lengths_A": [5.434, 5.434, 5.434], "face": "(110)", "cells_in_the_ending": 1, "outer_planes_before_relaxing": "GaP, GaP at 1.9 Å", "on_the_relaxed_bare_face": "each element's outermost atom lies at a depth of 0.0 Å for P and 0.6 Å for Ga", "note": "The lattice lengths are the unstrained crystal's, and the bare levels the strained film's.", "hse06_gap_eV": 2.21, "r2scan_rvv10_gap_without_spin_orbit_coupling_eV": 1.79, "spin_orbit_coupling_included": true, "bare_ionisation_energy_eV": 5.65, "bare_electron_affinity_eV": 3.44}, "fit": "4 cells of GaP(110) on 5 of GeSb₂Te₄(0001), with [1-10] along [10-10], in 78.6 Å² and 150 atoms; the film is strained by −2.0% and −4.0% in the plane and +1.7% along its normal", "values": {"valence_offset_eV": -0.78, "conduction_offset_eV": 1.3, "work_of_separation_J_per_m2": 0.3, "shortest_distance_across_A": 3.38, "interface_dipole_eV": 0.3, "alignment": "straddling (type I), with the lower conduction edge in GeSb₂Te₄ and the higher valence edge in GeSb₂Te₄"}, "standard_errors": {}, "definitions": {"valence_offset_eV": "The film's valence edge less the substrate's.", "conduction_offset_eV": "The film's conduction edge less the substrate's.", "work_of_separation_J_per_m2": "The energy to part the interface into two relaxed slabs, with the film still strained.", "shortest_distance_across_A": "The shortest distance between an atom of the substrate and one of the film.", "interface_dipole_eV": "How far joining raises the film's levels against the substrate's, from where a common vacuum level puts them."}, "search": ["the learned potential PET-MAD, with D3's dispersion, relaxed 32 placings, and has a work of separation of 0.28 J/m² for this one", "GeSb₂Te₄ ends, before relaxing and in one cell of its face, in Te, Sb at 1.7 Å", "GaP ends, before relaxing and in one cell of its face, in GaP, GaP at 1.9 Å"], "other_endings": [], "bonding": "shortest distance across 3.38 Å (Ga–Te, the film's atom first); contacts within 1.17 times their covalent radii and 0.7 Å of both atoms' shortest: none", "structure": {"cell_A": [[0.0, 7.378, 0.0], [-10.65, -3.689, 0.0], [0.0, 0.0, 60.48]], "symbols": "Te Sb Te Ge Te Sb Te Te Sb Te Ge Te Sb Te Te Sb Te Ge Te Sb Te Te Sb Te Ge Te Sb Te Te Sb Te Ge Te Sb Te Te Sb Te Ge Te Sb Te Te Sb Te Ge Te Sb Te Te Sb Te Ge Te Sb Te Te Sb Te Ge Te Sb Te Te Sb Te Ge Te Sb Te Ga P Ga P Ga P Ga P Ga P Ga P Ga P Ga P Ga P Ga P Ga P Ga P Ga P Ga P Ga P Ga P Ga P Ga P Ga P Ga P Ga P Ga P Ga P Ga P Ga P Ga P Ga P Ga P Ga P Ga P Ga P Ga P Ga P Ga P Ga P Ga P Ga P Ga P Ga P Ga P", "substrate_atoms": 70, "positions_from_the_learned_potential_A": [[-8.52, 2.46, 7.56], [-6.38, 1.23, 9.26], [-8.52, 0.0, 11.27], [-8.52, 2.46, 12.93], [-6.39, 1.23, 14.62], [-6.39, 3.69, 16.63], [-8.52, 2.46, 18.32], [-6.39, 1.23, 21.28], [-8.52, 0.0, 22.98], [-8.52, 2.46, 24.99], [-6.39, 1.23, 26.68], [-6.39, 3.67, 28.36], [-8.52, 2.46, 30.37], [-6.42, 1.23, 32.1], [-4.26, 2.46, 7.56], [-2.12, 1.23, 9.26], [-4.26, 0.0, 11.27], [-4.26, 2.46, 12.93], [-2.13, 1.23, 14.62], [-2.13, 3.69, 16.63], [-4.26, 2.46, 18.32], [-2.13, 1.23, 21.28], [-4.26, 0.0, 22.98], [-4.26, 2.46, 24.99], [-2.13, 1.23, 26.68], [-2.14, 3.69, 28.35], [-4.27, 2.48, 30.38], [-2.05, 1.24, 32.06], [-6.39, -1.23, 7.56], [-4.25, 4.92, 9.26], [-6.39, 3.69, 11.27], [-6.39, -1.23, 12.93], [-4.26, 4.92, 14.62], [-4.26, -0.0, 16.63], [-6.39, -1.23, 18.32], [-4.26, 4.92, 21.28], [-6.39, 3.69, 22.98], [-6.39, -1.23, 24.99], [-4.26, 4.92, 26.68], [-4.25, 0.01, 28.29], [-6.39, -1.2, 30.29], [-4.32, 4.92, 32.0], [-10.65, -1.23, 7.56], [-8.51, -2.46, 9.26], [-10.65, -3.69, 11.27], [-10.65, -1.23, 12.93], [-8.52, -2.46, 14.62], [-8.52, -0.0, 16.63], [-10.65, -1.23, 18.32], [-8.52, -2.46, 21.28], [-10.65, -3.69, 22.98], [-10.65, -1.23, 24.99], [-8.52, -2.46, 26.68], [-8.53, 0.0, 28.3], [-0.0, 2.5, 30.34], [-8.46, -2.46, 31.97], [-2.13, 6.15, 7.56], [-10.64, 1.23, 9.26], [-2.13, 3.69, 11.27], [-2.13, 6.15, 12.93], [-0.0, 4.92, 14.62], [-0.0, 7.38, 16.63], [-2.13, 6.15, 18.32], [-0.0, 4.92, 21.28], [-2.13, 3.69, 22.98], [-2.13, 6.15, 24.99], [-0.0, 4.92, 26.68], [-0.0, 7.37, 28.33], [-2.12, 6.15, 30.34], [-0.07, 4.92, 32.07], [-10.6, -0.55, 52.28], [-1.12, 4.98, 52.92], [-2.22, 4.99, 50.81], [-8.93, -0.55, 50.7], [-10.23, -0.55, 48.75], [-0.96, 4.99, 48.8], [-2.22, 4.99, 46.83], [-8.92, -0.54, 46.83], [-10.21, -0.54, 44.87], [-0.93, 4.99, 44.87], [-2.22, 4.99, 42.92], [-8.92, -0.54, 42.92], [-10.21, -0.54, 40.97], [-0.93, 4.99, 40.97], [-2.24, 4.99, 39.05], [-8.94, -0.54, 39.0], [-10.2, -0.54, 37.0], [-0.94, 4.99, 37.1], [-2.58, 4.99, 35.49], [-9.09, -0.55, 34.9], [-5.27, -0.55, 52.28], [-6.44, 1.29, 52.92], [-7.54, 1.3, 50.81], [-3.6, -0.55, 50.7], [-4.9, -0.55, 48.75], [-6.29, 1.3, 48.8], [-7.55, 1.3, 46.83], [-3.6, -0.54, 46.83], [-4.88, -0.54, 44.87], [-6.26, 1.3, 44.87], [-7.55, 1.3, 42.92], [-3.6, -0.54, 42.92], [-4.88, -0.54, 40.97], [-6.26, 1.3, 40.97], [-7.56, 1.3, 39.03], [-3.61, -0.54, 39.0], [-4.87, -0.55, 37.0], [-6.26, 1.3, 37.08], [-7.87, 1.3, 35.43], [-3.78, -0.55, 34.9], [-10.6, 3.14, 52.28], [-1.12, 1.29, 52.92], [-2.22, 1.3, 50.81], [-8.93, 3.14, 50.7], [-10.23, 3.14, 48.75], [-0.96, 1.3, 48.8], [-2.22, 1.3, 46.83], [-8.92, 3.15, 46.83], [-10.21, 3.14, 44.87], [-0.93, 1.3, 44.87], [-2.22, 1.3, 42.92], [-8.92, 3.15, 42.92], [-10.21, 3.14, 40.97], [-0.93, 1.3, 40.97], [-2.23, 1.3, 39.03], [-8.94, 3.14, 39.0], [-10.2, 3.13, 37.01], [-0.93, 1.3, 37.07], [-2.55, 1.29, 35.42], [-9.11, 3.14, 34.92], [-5.27, 3.14, 52.28], [-6.44, 4.98, 52.92], [-7.54, -2.39, 50.81], [-3.6, 3.14, 50.7], [-4.9, 3.14, 48.75], [-6.29, 4.99, 48.8], [-7.55, -2.39, 46.83], [-3.6, 3.15, 46.83], [-4.88, 3.14, 44.87], [-6.26, 4.99, 44.87], [-7.55, -2.39, 42.92], [-3.6, 3.15, 42.92], [-4.88, 3.14, 40.97], [-6.26, 4.99, 40.97], [-7.56, -2.39, 39.05], [-3.61, 3.14, 39.0], [-4.87, 3.14, 37.01], [-6.26, 4.99, 37.1], [-7.91, -2.39, 35.5], [-3.77, 3.14, 34.91]], "relaxed_positions_A": [[-8.52, 2.46, 7.56], [-6.38, 1.23, 9.26], [-8.52, 0.0, 11.27], [-8.52, 2.46, 12.93], [-6.39, 1.23, 14.62], [-6.39, 3.69, 16.63], [-8.52, 2.46, 18.32], [-6.39, 1.23, 21.28], [-8.52, 0.0, 22.98], [-8.52, 2.46, 24.99], [-6.39, 1.23, 26.68], [-6.39, 3.69, 28.4], [-8.51, 2.46, 30.4], [-6.42, 1.25, 32.15], [-4.26, 2.46, 7.56], [-2.12, 1.23, 9.26], [-4.26, 0.0, 11.27], [-4.26, 2.46, 12.93], [-2.13, 1.23, 14.62], [-2.13, 3.69, 16.63], [-4.26, 2.46, 18.32], [-2.13, 1.23, 21.28], [-4.26, 0.0, 22.98], [-4.26, 2.46, 24.99], [-2.13, 1.23, 26.68], [-2.15, 3.69, 28.38], [-4.27, 2.49, 30.4], [-2.06, 1.25, 32.09], [-6.39, -1.23, 7.56], [-4.25, 4.92, 9.26], [-6.39, 3.69, 11.27], [-6.39, -1.23, 12.93], [-4.26, 4.92, 14.62], [-4.26, 0.0, 16.63], [-6.39, -1.23, 18.32], [-4.26, 4.92, 21.28], [-6.39, 3.69, 22.98], [-6.39, -1.23, 24.99], [-4.26, 4.92, 26.68], [-4.26, 0.01, 28.3], [-6.39, -1.2, 30.3], [-4.3, 4.95, 31.99], [-10.65, -1.23, 7.56], [-8.51, -2.46, 9.26], [-10.65, -3.69, 11.27], [-10.65, -1.23, 12.93], [-8.52, -2.46, 14.62], [-8.52, 0.0, 16.63], [-10.65, -1.23, 18.32], [-8.52, -2.46, 21.28], [-10.65, -3.69, 22.98], [-10.65, -1.23, 24.99], [-8.52, -2.46, 26.68], [-8.53, 0.01, 28.32], [-0.0, 2.5, 30.35], [-8.47, -2.44, 31.98], [-2.13, 6.15, 7.56], [-10.64, 1.23, 9.26], [-2.13, 3.69, 11.27], [-2.13, 6.15, 12.93], [0.0, 4.92, 14.62], [0.0, 7.38, 16.63], [-2.13, 6.15, 18.32], [0.0, 4.92, 21.28], [-2.13, 3.69, 22.98], [-2.13, 6.15, 24.99], [0.0, 4.92, 26.68], [0.01, 7.38, 28.35], [-2.12, 6.16, 30.35], [-0.07, 4.93, 32.09], [-10.6, -0.55, 52.31], [-1.12, 4.98, 52.94], [-2.22, 4.98, 50.83], [-8.93, -0.55, 50.72], [-10.23, -0.55, 48.77], [-0.96, 4.99, 48.82], [-2.22, 4.99, 46.85], [-8.92, -0.55, 46.85], [-10.21, -0.55, 44.89], [-0.94, 4.99, 44.89], [-2.22, 4.99, 42.94], [-8.92, -0.55, 42.94], [-10.21, -0.55, 40.99], [-0.94, 4.99, 40.99], [-2.24, 4.99, 39.06], [-8.94, -0.55, 39.01], [-10.19, -0.54, 37.0], [-0.94, 4.98, 37.1], [-2.59, 4.98, 35.5], [-9.1, -0.55, 34.9], [-5.27, -0.55, 52.31], [-6.44, 1.29, 52.94], [-7.54, 1.29, 50.83], [-3.6, -0.55, 50.72], [-4.9, -0.55, 48.77], [-6.29, 1.3, 48.82], [-7.55, 1.3, 46.85], [-3.6, -0.55, 46.85], [-4.88, -0.55, 44.89], [-6.26, 1.3, 44.89], [-7.55, 1.3, 42.94], [-3.6, -0.55, 42.94], [-4.88, -0.55, 40.99], [-6.26, 1.3, 40.99], [-7.55, 1.3, 39.04], [-3.62, -0.54, 39.01], [-4.87, -0.55, 37.0], [-6.26, 1.3, 37.08], [-7.87, 1.3, 35.42], [-3.78, -0.55, 34.9], [-10.6, 3.14, 52.31], [-1.12, 1.29, 52.94], [-2.22, 1.29, 50.83], [-8.93, 3.14, 50.72], [-10.23, 3.14, 48.77], [-0.96, 1.3, 48.82], [-2.22, 1.3, 46.85], [-8.92, 3.14, 46.85], [-10.21, 3.14, 44.89], [-0.94, 1.3, 44.89], [-2.22, 1.3, 42.94], [-8.92, 3.14, 42.94], [-10.21, 3.14, 40.99], [-0.94, 1.3, 40.99], [-2.22, 1.3, 39.04], [-8.94, 3.14, 39.01], [-10.19, 3.13, 37.01], [-0.93, 1.3, 37.08], [-2.55, 1.29, 35.43], [-9.11, 3.14, 34.91], [-5.27, 3.14, 52.31], [-6.44, 4.98, 52.94], [-7.54, -2.4, 50.83], [-3.6, 3.14, 50.72], [-4.9, 3.14, 48.77], [-6.29, 4.99, 48.82], [-7.55, -2.39, 46.85], [-3.6, 3.14, 46.85], [-4.88, 3.14, 44.89], [-6.26, 4.99, 44.89], [-7.55, -2.39, 42.94], [-3.6, 3.14, 42.94], [-4.88, 3.14, 40.99], [-6.26, 4.99, 40.99], [-7.56, -2.39, 39.05], [-3.62, 3.14, 39.02], [-4.86, 3.14, 37.01], [-6.26, 4.98, 37.1], [-7.92, -2.4, 35.51], [-3.79, 3.14, 34.91]], "largest_force_eV_per_A": 0.022}, "notes_on_the_results": {"warnings": ["Spin–orbit coupling may close or invert GeSb₂Te₄'s gap, so its edges may be out by a few tenths of an eV.", "The comparison with measurements had no search of the whole zone, and took every spin–orbit shift from r²SCAN, so it doesn't test how the edges of GeSb₂Te₄ are found here."]}, "run_times": ["structure search with the learned potential PET-MAD and D3 (150 atoms): 227 s on 16 vCPUs (AMD EPYC).", "r²SCAN+rVV10 potentials and edges of a bulk crystal in our DFT code, 2 runs (2 to 7 atoms): 3 to 18 s each on 16 vCPUs (AMD EPYC, Intel Xeon).", "HSE06 band edges of a bulk crystal in our DFT code, 2 runs (2 to 7 atoms): 8 to 31 s each on 16 vCPUs (AMD EPYC, Intel Xeon).", "r²SCAN+rVV10 relaxation of a slab in our DFT code, 3 runs (70 to 150 atoms): 36 to 450 s each on 16 vCPUs (AMD EPYC, Intel Xeon).", "r²SCAN+rVV10 single point of a slab in our DFT code, 3 runs (70 to 150 atoms): 27 to 246 s each on 16 vCPUs (AMD EPYC).", "HSE06 band edges of GeSb₂Te₄, at listed points and over the zone, in our DFT code (7 atoms): 35 s on 16 vCPUs (Intel Xeon).", "HSE06 band edges of GeSb₂Te₄ over the zone, without and with spin–orbit coupling, each started from r²SCAN, in our DFT code (7 atoms): 131 s on 16 vCPUs (Intel Xeon).", "HSE06 band edges of GaP, at listed points and over the zone, in our DFT code (2 atoms): 10 s on 16 vCPUs (AMD EPYC)."]}